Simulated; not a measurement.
{"formula": "AcNpN3", "space_group": "R-3c", "property": "pair of antisites", "of": {"defect": "Ac and Np on each other's sites", "charge": 0}, "method": {"name": "r²SCAN supercell, relaxed in a fixed cell", "program": "dft", "known_error": "It wasn't checked against measurement; in our tests larger cells changed it by up to 0.52 eV, and may change it by more where the two atoms aren't neighbours or leave their sites."}, "notes": ["Two nearby atoms of unlike elements, from among Ac and Np, were exchanged in an antiferromagnetic supercell of 70 atoms that repeats every 10.5 Å, and all atoms were relaxed in the fixed cell.", "Only the neutral defect was calculated, though in a crystal with a gap a charged one may cost less.", "The values leave out spin–orbit coupling.", "The remaining notes are on the crystal's structure and ground state.", "A partly filled 5f shell has several states in r²SCAN, and a calculation can end in one that is up to 0.1 eV per atom above the lowest, with another gap and another ranking of the magnetic orders.", "The ground state's moments on neptunium are the spins alone, without the orbital moments that spin–orbit coupling brings. The real moments on neptunium, and their order, may be quite different, or they may vanish.", "r²SCAN puts the filled 5f levels of neptunium too high and the empty ones too low, so the real gap may be much wider than r²SCAN's.", "With spin–orbit coupling a gap in r²SCAN is usually too narrow, so it needn't be nearer the real one than the gap without.", "r²SCAN can choose the wrong magnetic order, or give one to a crystal that really has none."], "structure": {"cell": {"a": 6.058, "c": 14.615}, "sites": [["Ac", "6a", 0, 0, 0.25], ["Np", "6b", 0, 0, 0], ["N", "18e", 0.4423, 0, 0.25]], "relaxed_in": "r²SCAN", "starting_structure": "a guess, made by putting other elements into another crystal's structure, and relaxing or resizing it with learned potentials"}, "values": {"energy_to_exchange_two_nearby_atoms_eV": 5.21}, "ground_state": {"method": "r²SCAN", "program": "dft", "energy_above_hull_meV_per_atom": 0, "magnetic_order": "antiferromagnetic"}, "notes_on_the_results": {"notes": ["The cheapest pair is Ac–Np (3.70 Å), whose exchange takes 5.21 eV.", "The mean distance to the atoms that were nearest to each site goes from 2.68 to 2.17 Å with Np on Ac's site (3 N, which end at 2.03 to 2.25 Å) and from 2.16 to 2.47 Å with Ac on Np's site (6 N). The distances that shorten by 0.4 Å or more, to under 3.6 Å, are 1 N–Np from 2.68 to 2.03 Å, 1 Np–Np from 3.65 to 3.11 Å, 1 N–Np from 3.02 to 2.19 Å, 2 N–Np from 2.68 to 2.24 Å, 2 N–Np from 3.02 to 2.40 Å, 1 N–N from 3.02 to 2.60 Å and 4 more, which may include new bonds. In all, 1 Np and 1 N move by 0.7 to 0.8 Å.", "The exchanged atoms' moments: Np +1.2 μB, against +1.2 on its own site. Each is counted in a sphere whose size follows the atom's shortest bond, so part of a change can come from that. The crystal's gap in r²SCAN is 1.16 eV, and the swap leaves 2.0 empty states in it, about 0.6 eV above the valence band. Further empty levels lie down to about 0.2 eV under the conduction band.", "The swap is set against the supercell relaxed without it, which lies 0.09 eV under the undistorted crystal. One Ac lies 7.0 Å away, about as far as the supercell reaches, yet its bond to one N, which is 5.0 Å from the defect, goes from 3.02 to 2.84 Å. So the distortion may be that of the defect and its copies together, and a lone one's may differ. A learned potential (PET-OMat) gave DFT its first guesses. It finds the crystal itself ready to distort, as DFT does, so it didn't look for other minima, and one may be lower. Also relaxed: Ac–Np (3.65 Å), 0.12 eV higher."]}, "run_times": {"this_property": ["The learned potential PET-OMat, relaxations of a supercell with an antisite pair (70 atoms, 2 defect positions): 48 s on 16 vCPUs (Intel Xeon).", "r²SCAN relaxation in a fixed cell, 3 runs (70 atoms, 2×2×2 k-mesh, spin-polarised): from 13 min (7 steps) to 55 min (11 steps) on 16 vCPUs, summing to 94 min.", "r²SCAN single point, 6 runs (spin-polarised): from 67 s (10 atoms, 189 k-points) to 31 min (70 atoms, 3×3×3 k-mesh) on 16 vCPUs, summing to 74 min.", "r²SCAN single point (10 atoms, 56 k-points, spin-polarised): 2.9 min on 4 vCPUs (Intel Xeon).", "Together these used 45 vCPU-hours.", "Its runs, timed or not, include those on the perfect crystal."]}}